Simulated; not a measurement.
{"material": "F-43m ZnS(110) on R3m GeTe(11-20)", "family": "junctions of semiconductors and insulators", "design": {"substrate": "GeTe", "film": "ZnS", "fit": 1}, "method": "One abrupt interface between two stoichiometric slabs in vacuum, at 0 K, with the film strained to the substrate. Indices are on the axes of each space group's standard setting. Each crystal was relaxed beforehand in r²SCAN+rVV10 in VASP. The learned potential PET-MAD ranked its faces and endings, and with D3 chose the arrangement, and but for magnetic metals and some other magnets set the film's thinning and inner displacements and each slab's far face, which DFT holds as they are. r²SCAN+rVV10 in our DFT code (PAW, 480 eV, dipole correction) relaxed up to 6 Å on each side of the interface, and the same atoms of each slab alone, for up to three pairs of endings. The values are those of the pair with the highest work of separation less the cost of its two cuts, which is the potential's less what the bare slabs gain in DFT. Band edges are those of the unstrained bulk crystals in HSE06, plus any spin–orbit shift, lined up by the atoms' potentials in each slab's middle, and followed to the interface along any field there. The spin–orbit shifts of GeTe are HSE06's own, on that build. They're how far the whole zone's edges move, against the mean potential, when the coupling is turned on. The spin–orbit shifts of ZnS are from r²SCAN in VASP.", "check_against_measurements": {"summary": "The valence offsets were compared with published measurements on 103 pairs, whatever face was measured, and the conduction offsets on 40, many of them derived from measured gaps. They were 0.91 and 0.93 eV off (root mean square). Half of the valence offsets were within 0.38 eV, but 19 missed by over 1 eV, and the worst by 3.9 eV. Sorted afterwards, those with a face that is said to be made neutral by a partly filled plane, or with a warning of a field, did no better than predicting no change, and those with a gap of over 6 eV were about 1.2 eV off. The work and the dipole are unchecked. About a fifth of the library was added after this comparison: most of its magnets, ordered alloys and semimetals, every crystal of over 24 atoms, and those with Pr, Nd or a noble gas.", "properties": {"valence offset": {"bar": "missed, with a mean error in a change of 0.92 eV, against a bar of 0.35 and 1.76 for predicting no change", "least_change_taken_as_resolved": "0.95 eV"}, "conduction offset": {"bar": "missed, with a mean error in a change of 0.70 eV, against a bar of 0.35 and 1.42 for predicting no change", "least_change_taken_as_resolved": "0.95 eV"}}}, "known_limit": "Our DFT code often warns that a k-mesh, which is shifted off Γ, lacks the crystal's symmetry. For 107 bulk crystals with that warning, the HSE06 gaps were within 0.1 eV of VASP's. Its effect on the slabs is untested.", "warnings": ["Nothing tests how far the two crystals would react in time, or whether this interface could be grown. Other faces, endings or oxygen contents can give very different values."], "caution": "Some of these results are doubtful; see the notes after them.", "substrate": {"formula": "GeTe", "space_group": "R3m", "lattice_lengths_A": [4.177, 4.177, 10.751], "face": "(11-20)", "cells_in_the_ending": 1, "outer_planes_before_relaxing": "GeTe, GeTe at 2.1 Å", "on_the_relaxed_bare_face": "each element's outermost atom lies at a depth of 0.0 Å for Te and 0.2 Å for Ge", "hse06_gap_eV": 0.6, "r2scan_rvv10_gap_without_spin_orbit_coupling_eV": 0.55, "spin_orbit_coupling_included": true, "bare_ionisation_energy_eV": 4.65, "bare_electron_affinity_eV": 4.05}, "film": {"formula": "ZnS", "space_group": "F-43m", "lattice_lengths_A": [5.37, 5.37, 5.37], "face": "(110)", "cells_in_the_ending": 1, "outer_planes_before_relaxing": "ZnS, ZnS at 1.9 Å", "on_the_relaxed_bare_face": "each element's outermost atom lies at a depth of 0.0 Å for S and 0.6 Å for Zn", "note": "The lattice lengths are the unstrained crystal's, and the bare levels the strained film's.", "hse06_gap_eV": 3.4, "r2scan_rvv10_gap_without_spin_orbit_coupling_eV": 2.7, "spin_orbit_coupling_included": true, "bare_ionisation_energy_eV": 6.75, "bare_electron_affinity_eV": 3.35}, "fit": "4 cells of ZnS(110) on 3 of GeTe(11-20), with [1-10] along [1-102], in 77.8 Å² and 146 atoms; the film is strained by +0.1% and −4.8% in the plane and +2.4% along its normal", "values": {"valence_offset_eV": -1.8, "conduction_offset_eV": 1.0, "work_of_separation_J_per_m2": 0.26, "shortest_distance_across_A": 2.7, "interface_dipole_eV": 0.3, "alignment": "straddling (type I), with the lower conduction edge in GeTe and the higher valence edge in GeTe"}, "standard_errors": {}, "definitions": {"valence_offset_eV": "The film's valence edge less the substrate's.", "conduction_offset_eV": "The film's conduction edge less the substrate's.", "work_of_separation_J_per_m2": "The energy to part the interface into two relaxed slabs, with the film still strained.", "shortest_distance_across_A": "The shortest distance between an atom of the substrate and one of the film.", "interface_dipole_eV": "How far joining raises the film's levels against the substrate's, from where a common vacuum level puts them."}, "search": ["the learned potential PET-MAD, with D3's dispersion, relaxed 32 placings, and has a work of separation of 0.31 J/m² for this one", "GeTe ends, before relaxing and in one cell of its face, in GeTe, GeTe at 2.1 Å", "ZnS ends, before relaxing and in one cell of its face, in ZnS, ZnS at 1.9 Å"], "other_endings": [], "bonding": "shortest distance across 2.70 Å (S–Ge, the film's atom first); contacts within 1.17 times their covalent radii and 0.7 Å of both atoms' shortest: Zn–Te 1.3 per nm² at 2.71 Å", "structure": {"cell_A": [[4.6, 6.002, 0.0], [-8.358, 6.002, 0.0], [0.0, 0.0, 56.0]], "symbols": "Ge Te Ge Te Ge Te Ge Te Ge Te Ge Te Ge Te Ge Te Ge Te Ge Te Ge Te Ge Te Ge Te Ge Te Ge Te Ge Te Ge Te Ge Te Ge Te Ge Te Ge Te Ge Te Ge Te Ge Te Ge Te Ge Te Ge Te Ge Te Ge Te Ge Te Ge Te Ge Te Ge Te Zn S Zn S Zn S Zn S Zn S Zn S Zn S Zn S Zn S Zn S Zn S Zn S Zn S Zn S Zn S Zn S Zn S Zn S Zn S Zn S Zn S Zn S Zn S Zn S Zn S Zn S Zn S Zn S Zn S Zn S Zn S Zn S Zn S Zn S Zn S Zn S Zn S Zn S Zn S Zn S", "substrate_atoms": 66, "positions_from_the_learned_potential_A": [[-4.34, 6.07, 7.61], [0.07, 8.76, 7.34], [-1.96, 8.94, 9.22], [-6.56, 5.78, 9.41], [-4.13, 6.08, 11.68], [0.1, 8.8, 11.6], [-1.76, 8.99, 13.67], [-6.51, 5.79, 13.67], [-4.06, 5.99, 15.76], [0.11, 8.8, 15.76], [-1.76, 8.99, 17.84], [-6.51, 5.79, 17.84], [-4.06, 5.99, 19.93], [0.11, 8.8, 19.93], [-1.76, 8.99, 22.02], [-6.51, 5.79, 22.02], [-4.17, 6.02, 23.99], [0.21, 8.8, 24.0], [-1.86, 8.99, 26.22], [-6.52, 5.8, 26.54], [-4.32, 6.2, 28.32], [-0.1, 8.76, 28.24], [4.3, 6.07, 7.61], [-4.25, 8.76, 7.34], [2.08, 2.94, 9.22], [2.08, 5.78, 9.41], [-0.09, 0.08, 11.68], [-4.22, 8.8, 11.6], [2.28, 2.99, 13.67], [2.13, 5.79, 13.67], [4.58, 5.99, 15.76], [-4.21, 8.8, 15.76], [2.28, 2.99, 17.84], [2.13, 5.79, 17.84], [4.58, 5.99, 19.93], [-4.21, 8.8, 19.93], [2.28, 2.99, 22.02], [2.13, 5.79, 22.02], [4.46, 6.1, 24.06], [-4.22, 8.8, 24.03], [2.25, 3.0, 26.2], [2.1, 5.8, 26.22], [4.36, 6.02, 28.48], [-4.04, 8.83, 27.99], [-0.02, 6.07, 7.61], [-0.21, 2.76, 7.34], [-2.24, 2.94, 9.22], [-2.24, 5.78, 9.41], [0.19, 6.08, 11.68], [-0.18, 2.79, 11.6], [-2.04, 2.99, 13.67], [-2.19, 5.79, 13.67], [0.26, 5.99, 15.76], [-0.17, 2.79, 15.76], [-2.04, 2.99, 17.84], [-2.19, 5.79, 17.84], [0.26, 5.99, 19.93], [-0.17, 2.79, 19.93], [-2.04, 2.99, 22.02], [-2.19, 5.79, 22.02], [0.25, 6.05, 24.07], [-0.21, 2.8, 24.11], [-2.28, 2.86, 26.63], [-2.32, 5.71, 26.48], [-0.04, 6.05, 28.13], [-0.13, 2.74, 28.51], [-4.54, 3.47, 48.09], [-1.92, 8.6, 48.66], [-0.98, 3.25, 46.66], [-3.18, 2.54, 46.54], [-4.24, 3.26, 44.6], [-4.14, 5.56, 44.65], [-2.87, 9.26, 42.69], [-3.19, 2.55, 42.69], [-4.23, 3.25, 40.74], [-1.83, 8.55, 40.74], [-0.99, 3.25, 38.8], [-3.19, 2.55, 38.8], [-4.23, 3.25, 36.85], [-4.13, 5.55, 36.85], [-0.99, 3.25, 34.91], [-3.19, 2.55, 34.92], [-4.17, 3.27, 32.95], [-4.14, 5.56, 32.94], [-1.01, 3.34, 30.99], [-3.16, 2.57, 31.05], [-0.36, 0.46, 48.09], [2.26, 5.6, 48.66], [-5.16, 6.25, 46.66], [-7.36, 5.54, 46.54], [-0.06, 0.26, 44.6], [0.03, 2.55, 44.65], [1.31, 6.26, 42.69], [-7.37, 5.55, 42.69], [-0.05, 0.25, 40.74], [2.35, 5.55, 40.74], [-5.17, 6.26, 38.8], [-7.37, 5.55, 38.8], [-0.05, 0.25, 36.85], [0.05, 2.55, 36.85], [-5.17, 6.25, 34.91], [-7.38, 5.57, 34.87], [-0.01, 0.29, 32.87], [0.04, 2.57, 32.94], [-5.19, 6.36, 31.05], [-7.36, 5.58, 30.82], [-2.24, 6.47, 48.09], [-4.22, 5.6, 48.66], [1.32, 6.25, 46.66], [-0.88, 5.54, 46.54], [-1.94, 6.26, 44.6], [-1.84, 8.56, 44.65], [-5.17, 6.26, 42.69], [-0.89, 5.55, 42.69], [-1.93, 6.26, 40.74], [-4.13, 5.55, 40.74], [1.31, 6.26, 38.8], [-0.89, 5.55, 38.8], [-1.93, 6.26, 36.85], [-1.83, 8.55, 36.85], [1.32, 6.26, 34.93], [-0.89, 5.56, 34.89], [-1.94, 6.26, 32.93], [-1.81, 8.57, 32.98], [1.03, 6.44, 31.49], [-0.98, 5.64, 30.93], [1.94, 3.47, 48.09], [-0.04, 2.6, 48.66], [-2.86, 9.25, 46.66], [-5.06, 8.55, 46.54], [2.24, 3.26, 44.6], [2.33, 5.56, 44.65], [-0.99, 3.25, 42.69], [-5.07, 8.55, 42.69], [2.25, 3.25, 40.74], [0.05, 2.55, 40.74], [-2.87, 9.26, 38.8], [-5.07, 8.55, 38.8], [2.25, 3.25, 36.85], [2.35, 5.55, 36.85], [-2.86, 9.28, 34.93], [-5.05, 8.54, 34.95], [2.24, 3.2, 33.03], [2.4, 5.51, 33.02], [-3.17, 9.42, 31.37], [-5.22, 8.62, 31.02]], "relaxed_positions_A": [[-4.34, 6.07, 7.61], [0.07, 8.76, 7.34], [-1.96, 8.94, 9.22], [-6.56, 5.78, 9.41], [-4.13, 6.08, 11.68], [0.1, 8.8, 11.6], [-1.76, 8.99, 13.67], [-6.51, 5.79, 13.67], [-4.06, 5.99, 15.76], [0.11, 8.8, 15.76], [-1.76, 8.99, 17.84], [-6.51, 5.79, 17.84], [-4.06, 5.99, 19.93], [0.11, 8.8, 19.93], [-1.76, 8.99, 22.02], [-6.51, 5.79, 22.02], [-4.15, 6.03, 23.99], [0.19, 8.79, 24.01], [-1.9, 8.98, 26.19], [-6.54, 5.81, 26.53], [-4.32, 6.24, 28.29], [-0.11, 8.74, 28.2], [4.3, 6.07, 7.61], [-4.25, 8.76, 7.34], [2.08, 2.94, 9.22], [2.08, 5.78, 9.41], [-0.09, 0.08, 11.68], [-4.22, 8.8, 11.6], [2.28, 2.99, 13.67], [2.13, 5.79, 13.67], [4.58, 5.99, 15.76], [-4.21, 8.8, 15.76], [2.28, 2.99, 17.84], [2.13, 5.79, 17.84], [4.58, 5.99, 19.93], [-4.21, 8.8, 19.93], [2.28, 2.99, 22.02], [2.13, 5.79, 22.02], [4.49, 6.12, 24.06], [-4.22, 8.78, 24.03], [2.22, 3.0, 26.17], [2.09, 5.79, 26.19], [4.34, 6.04, 28.46], [-4.08, 8.86, 27.97], [-0.02, 6.07, 7.61], [-0.21, 2.76, 7.34], [-2.24, 2.94, 9.22], [-2.24, 5.78, 9.41], [0.19, 6.08, 11.68], [-0.18, 2.79, 11.6], [-2.04, 2.99, 13.67], [-2.19, 5.79, 13.67], [0.26, 5.99, 15.76], [-0.17, 2.79, 15.76], [-2.04, 2.99, 17.84], [-2.19, 5.79, 17.84], [0.26, 5.99, 19.93], [-0.17, 2.79, 19.93], [-2.04, 2.99, 22.02], [-2.19, 5.79, 22.02], [0.25, 6.06, 24.05], [-0.21, 2.79, 24.14], [-2.29, 2.87, 26.62], [-2.35, 5.72, 26.43], [-0.04, 6.04, 28.07], [-0.13, 2.75, 28.5], [-4.54, 3.47, 48.09], [-1.92, 8.61, 48.66], [-0.97, 3.25, 46.66], [-3.18, 2.55, 46.54], [-4.24, 3.26, 44.6], [-4.14, 5.56, 44.65], [-2.86, 9.26, 42.68], [-3.18, 2.55, 42.68], [-4.22, 3.26, 40.74], [-1.82, 8.55, 40.74], [-0.98, 3.26, 38.8], [-3.18, 2.55, 38.8], [-4.22, 3.26, 36.85], [-4.12, 5.55, 36.85], [-0.99, 3.26, 34.9], [-3.19, 2.56, 34.92], [-4.17, 3.27, 32.93], [-4.14, 5.56, 32.93], [-1.01, 3.34, 30.99], [-3.16, 2.57, 31.03], [-0.36, 0.47, 48.09], [2.26, 5.61, 48.66], [-5.15, 6.25, 46.66], [-7.36, 5.55, 46.54], [-0.06, 0.26, 44.6], [0.04, 2.56, 44.65], [1.32, 6.26, 42.68], [-7.36, 5.55, 42.68], [-0.04, 0.26, 40.74], [2.36, 5.55, 40.74], [-5.16, 6.26, 38.8], [-7.36, 5.55, 38.8], [-0.04, 0.26, 36.85], [0.06, 2.55, 36.85], [-5.17, 6.25, 34.91], [-7.38, 5.57, 34.86], [-0.02, 0.3, 32.86], [0.03, 2.58, 32.94], [-5.23, 6.38, 31.07], [-7.37, 5.58, 30.81], [-2.24, 6.47, 48.09], [-4.22, 5.61, 48.66], [1.33, 6.25, 46.66], [-0.88, 5.55, 46.54], [-1.94, 6.26, 44.6], [-1.84, 8.56, 44.65], [-5.16, 6.26, 42.68], [-0.88, 5.55, 42.68], [-1.92, 6.26, 40.74], [-4.12, 5.55, 40.74], [1.32, 6.26, 38.8], [-0.88, 5.55, 38.8], [-1.92, 6.26, 36.85], [-1.82, 8.55, 36.85], [1.32, 6.27, 34.93], [-0.89, 5.56, 34.89], [-1.94, 6.25, 32.92], [-1.81, 8.57, 32.97], [1.03, 6.44, 31.48], [-0.98, 5.65, 30.92], [1.94, 3.47, 48.09], [-0.04, 2.6, 48.66], [-2.85, 9.25, 46.66], [-5.06, 8.55, 46.54], [2.24, 3.26, 44.6], [2.34, 5.56, 44.65], [-0.98, 3.26, 42.68], [-5.06, 8.55, 42.68], [2.26, 3.26, 40.74], [0.06, 2.55, 40.74], [-2.86, 9.26, 38.8], [-5.06, 8.55, 38.8], [2.26, 3.26, 36.85], [2.36, 5.55, 36.85], [-2.85, 9.28, 34.92], [-5.04, 8.54, 34.95], [2.24, 3.19, 33.03], [2.4, 5.51, 33.01], [-3.16, 9.4, 31.34], [-5.23, 8.63, 31.02]], "largest_force_eV_per_A": 0.032}, "notes_on_the_results": {"warnings": ["The comparison with measurements had no search of the whole zone, and took every spin–orbit shift from r²SCAN, so it doesn't test how the edges of GeTe are found here."]}, "run_times": ["structure search with the learned potential PET-MAD and D3 (146 atoms): 258 s on 16 vCPUs (AMD EPYC).", "r²SCAN+rVV10 potentials and edges of a bulk crystal in our DFT code, 2 runs (2 atoms): 4 to 11 s each on 16 vCPUs (AMD EPYC).", "HSE06 band edges of a bulk crystal in our DFT code, 2 runs (2 atoms): 9 to 11 s each on 16 vCPUs (AMD EPYC, Intel Xeon).", "r²SCAN+rVV10 relaxation of a slab in our DFT code, 3 runs (66 to 146 atoms): 29 to 147 s each on 16 vCPUs (AMD EPYC).", "r²SCAN+rVV10 single point of a slab in our DFT code, 3 runs (66 to 146 atoms): 42 to 212 s each on 16 vCPUs (AMD EPYC).", "HSE06 band edges of GeTe, at listed points and over the zone, in our DFT code (2 atoms): 11 s on 16 vCPUs (AMD EPYC).", "HSE06 band edges of GeTe over the zone, without and with spin–orbit coupling, each started from r²SCAN, in our DFT code (2 atoms): 110 s on 16 vCPUs (Intel Xeon).", "HSE06 band edges of ZnS, at listed points and over the zone, in our DFT code (2 atoms): 8 s on 16 vCPUs (AMD EPYC)."]}